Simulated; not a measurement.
{"material": "P6₃/m Nb₃Te₄(10-10) on Pca2₁ ZrO₂(100)", "family": "metals on semiconductors and insulators", "design": {"substrate": "ZrO2 Pca2_1", "film": "Nb3Te4", "fit": 1}, "method": "One abrupt interface between two stoichiometric slabs in vacuum, at 0 K, with the film strained to the substrate. Indices are on the axes of each space group's standard setting. Each crystal was relaxed beforehand in r²SCAN+rVV10 in VASP. The learned potential PET-MAD ranked its faces and endings, and with D3 chose the arrangement, and but for magnetic metals and some other magnets set the film's thinning and inner displacements and each slab's far face, which DFT holds as they are. r²SCAN+rVV10 in our DFT code (PAW, 480 eV, dipole correction) relaxed up to 6 Å on each side of the interface, and the same atoms of each slab alone, for up to three pairs of endings. The values are those of the pair with the highest work of separation less the cost of its two cuts, which is the potential's less what the bare slabs gain in DFT. Band edges are those of the unstrained bulk crystals in HSE06, plus any spin–orbit shift from r²SCAN in VASP, lined up by the atoms' potentials in each slab's middle, and followed to the interface along any field there.", "check_against_measurements": {"summary": "The barriers were compared with published measurements on 249 pairs, whatever face was measured and with a pair's two barriers related by its measured gap, and were 0.45 eV off for electrons and 0.53 for holes (root mean square), with the largest misses on wide gaps. Their differences between two substrates under one metal beat predicting none, though for electrons only narrowly without the gaps of over 5 eV, but those between two metals on one substrate didn't: they were 0.44 eV off against 0.38, though 70% of those measured at 0.2 eV or more had the right sign. The works were compared with those of 62 pairs, mostly from liquid drops on ceramics or glass and then raised by 28% (the median by which the solid metals' calculated surface energies exceed their liquids' measured surface tensions), and were 0.76 J/m² too high on average, most of all on nitrides, SiC and diamond, and their differences were worse than predicting none (1.04 against 0.54 J/m²). The dipole is unchecked. Where two metals' barriers were calculated to differ by 0.65 eV or more, the measured difference was typically a third of that, so a ranking of metals is the calculation's, and may not hold in real contacts. The 25 electron barriers that were calculated at 0.6 eV or less, with 1.5 eV or more for holes, were 0.5 eV too low on average. About a fifth of the library was added after this comparison: most of its magnets, ordered alloys and semimetals, every crystal of over 24 atoms, and those with Pr, Nd or a noble gas. Eleven electron barriers with those metals, seven of them Cr's, were then 0.77 eV off, or 0.43 without Cr on BN, which was 2.2 eV too low. Three more were stopped unfinished.", "properties": {"electron barrier": {"bar": "missed, with an error in a change of substrate of 0.63 eV, against a bar of 0.40 and 1.31 for predicting no change", "least_change_taken_as_resolved": "0.65 eV"}, "hole barrier": {"bar": "missed, with an error in a change of substrate of 0.80 eV, against a bar of 0.40 and 1.71 for predicting no change", "least_change_taken_as_resolved": "0.8 eV"}}, "failed": {"a barrier's change between two metals on one substrate": "an error of 0.44 eV, against a bar of 0.40 and 0.38 for predicting no change", "work of separation": "an error in a change of 1.04 J/m², against a bar of 0.45 and 0.54 for predicting no change"}}, "known_limit": "Against measurements of liquid metals on crystals with a gap, this method's works of separation did worse than predicting no change. They are those of ideal, clean faces, and can be many times the measured ones, above all on diamond, SiC and nitrides.", "warnings": ["Nothing tests how far the two crystals would react in time, or whether this interface could be grown. Other faces, endings or oxygen contents can give very different values."], "caution": "Some of these results are doubtful; see the notes after them.", "substrate": {"formula": "ZrO2", "space_group": "Pca2_1", "lattice_lengths_A": [5.272, 5.064, 5.085], "face": "(100)", "cells_in_the_ending": 1, "outer_planes_before_relaxing": "O, O at 0.5 Å, Zr at 1.1 Å, Zr at 1.4 Å (the cut goes through a plane of O₂, and leaves it partly filled, with O)", "on_the_relaxed_bare_face": "each element's outermost atom lies at a depth of 0.0 Å for O and 0.9 Å for Zr", "hse06_gap_eV": 5.5, "r2scan_rvv10_gap_without_spin_orbit_coupling_eV": 4.39, "spin_orbit_coupling_included": true, "bare_ionisation_energy_eV": 8.55, "bare_electron_affinity_eV": 3.05}, "film": {"formula": "Nb3Te4", "space_group": "P6_3/m", "lattice_lengths_A": [10.752, 10.752, 3.648], "face": "(10-10)", "cells_in_the_ending": 1, "outer_planes_before_relaxing": "Nb, Te at 0.3 Å, Te at 1.5 Å, Nb at 1.9 Å", "on_the_relaxed_bare_face": "each element's outermost atom lies at a depth of 0.0 Å for Te and 0.0 Å for Nb", "note": "The lattice lengths are the unstrained crystal's, and the bare levels the strained film's.", "bare_work_function_eV": 3.63}, "fit": "2 cells of Nb₃Te₄(10-10) on 3 of ZrO₂(100), with [0001] along [011], in 77.3 Å² and 182 atoms; the film is strained by +0.1% and −1.7% in the plane and +0.7% along its normal", "values": {"electron_barrier_eV": 1.61, "hole_barrier_eV": 3.89, "work_of_separation_J_per_m2": 1.12, "shortest_distance_across_A": 2.06, "interface_dipole_eV": -1.03}, "standard_errors": {}, "definitions": {"electron_barrier_eV": "The substrate's conduction edge less the Fermi level.", "hole_barrier_eV": "The Fermi level less the substrate's valence edge.", "work_of_separation_J_per_m2": "The energy to part the interface into two relaxed slabs, with the film still strained.", "shortest_distance_across_A": "The shortest distance between an atom of the substrate and one of the film.", "interface_dipole_eV": "How far joining raises the film's levels against the substrate's, from where a common vacuum level puts them."}, "search": ["the learned potential PET-MAD, with D3's dispersion, relaxed 32 placings of 2 pairs of endings, and has a work of separation of 1.35 J/m² for this one", "ZrO₂ ends, before relaxing and in one cell of its face, in O, O at 0.5 Å, Zr at 1.1 Å, Zr at 1.4 Å (the cut goes through a plane of O₂, and leaves it partly filled, with O)", "Nb₃Te₄ ends, before relaxing and in one cell of its face, in Nb, Te at 0.3 Å, Te at 1.5 Å, Nb at 1.9 Å"], "other_endings": ["in the same DFT with Nb₃Te₄ ending in Te, Te₂ at 0.6 Å, Nb at 1.1 Å, Nb₂ at 2.1 Å, which ranks 0.74 J/m² behind: electron barrier 1.77 eV, hole barrier 3.73 eV, dipole −0.12 eV and work of separation 0.39 J/m², with a bare work function of 4.69 eV for Nb₃Te₄ and Nb–O nearest across (its joined cell's furthest atom, of O, moved 0.69 Å)"], "bonding": "shortest distance across 2.06 Å (Nb–O, the film's atom first); contacts within 1.17 times their covalent radii and 0.7 Å of both atoms' shortest: Nb–O 5.2 per nm² at 2.06–2.34 Å", "structure": {"cell_A": [[5.064, 5.085, 0.0], [-10.128, 5.085, 0.0], [0.0, 0.0, 50.4]], "symbols": "O O Zr Zr O O O O Zr Zr O O O O Zr Zr O O O O Zr Zr O O O O Zr Zr O O O O Zr Zr O O O O Zr Zr O O O O Zr Zr O O O O Zr Zr O O O O Zr Zr O O O O Zr Zr O O O O Zr Zr O O O O Zr Zr O O O O Zr Zr O O O O Zr Zr O O O O Zr Zr O O O O Zr Zr O O O O Zr Zr O O O O Zr Zr O O O O Zr Zr O O O O Zr Zr O O Te Te Te Nb Nb Nb Nb Te Te Te Nb Te Te Nb Te Te Te Nb Nb Nb Nb Te Te Te Nb Te Te Nb Te Te Te Nb Nb Nb Nb Te Te Te Nb Te Te Nb Te Te Te Nb Nb Nb Nb Te Te Te Nb Te Te Nb", "substrate_atoms": 126, "positions_from_the_learned_potential_A": [[-5.04, 3.84, 6.91], [-2.56, 6.23, 7.09], [-3.85, 7.64, 7.86], [-1.23, 5.04, 8.02], [-2.32, 8.57, 8.72], [-4.97, 6.35, 8.97], [-4.95, 8.89, 9.51], [-2.3, 5.95, 9.84], [-1.21, 7.63, 10.46], [-3.87, 5.06, 10.74], [-2.86, 8.4, 11.34], [-0.18, 6.35, 11.76], [-5.25, 3.8, 12.08], [-2.89, 5.79, 12.55], [-3.88, 7.64, 13.09], [-1.18, 5.09, 13.41], [-2.17, 8.34, 13.95], [-4.87, 6.36, 14.47], [-4.87, 8.9, 14.66], [-2.17, 5.79, 15.19], [-1.18, 7.64, 15.72], [-3.88, 5.09, 16.05], [-2.89, 8.34, 16.58], [-0.19, 6.36, 17.11], [-5.26, 3.81, 17.3], [-2.89, 5.79, 17.82], [-3.88, 7.64, 18.36], [-1.18, 5.09, 18.68], [-2.17, 8.34, 19.22], [-4.89, 6.36, 19.73], [-4.89, 8.9, 20.07], [-2.22, 5.86, 20.5], [-1.23, 7.64, 21.0], [-3.9, 5.13, 21.33], [-2.79, 8.48, 22.0], [-0.12, 6.42, 22.29], [-5.14, 3.89, 22.89], [-2.8, 5.95, 23.25], [-3.85, 7.62, 23.8], [-1.16, 5.05, 23.89], [-2.55, 8.84, 24.72], [-5.24, 6.55, 24.91], [-5.04, 8.92, 6.91], [-7.62, 6.23, 7.09], [1.22, 2.55, 7.86], [-6.3, 5.04, 8.02], [2.74, 3.48, 8.72], [0.1, 1.27, 8.97], [0.11, 3.8, 9.51], [-7.36, 5.95, 9.84], [-6.28, 7.63, 10.46], [-8.94, 5.06, 10.74], [2.21, 3.31, 11.34], [-5.24, 6.35, 11.76], [-5.25, 8.89, 12.08], [-7.95, 5.79, 12.55], [1.18, 2.55, 13.09], [-6.24, 5.09, 13.41], [2.89, 3.25, 13.95], [0.19, 1.27, 14.47], [0.19, 3.81, 14.66], [-7.24, 5.79, 15.19], [-6.24, 7.64, 15.72], [-8.95, 5.09, 16.05], [2.17, 3.25, 16.58], [-5.26, 6.36, 17.11], [-5.26, 8.9, 17.3], [-7.95, 5.79, 17.82], [1.18, 2.55, 18.36], [-6.24, 5.09, 18.68], [2.89, 3.25, 19.22], [0.19, 1.26, 19.75], [0.19, 3.8, 19.98], [-7.28, 5.84, 20.49], [-6.29, 7.61, 21.01], [-8.95, 5.1, 21.35], [2.3, 3.44, 21.98], [-5.18, 6.42, 22.31], [-5.17, 8.98, 22.91], [-7.84, 6.1, 23.14], [1.21, 2.62, 23.71], [-6.31, 5.17, 23.97], [2.36, 3.96, 24.78], [-0.09, 1.47, 24.92], [0.03, 3.84, 6.91], [2.51, 6.23, 7.09], [-3.85, 2.55, 7.86], [3.83, 5.04, 8.02], [-2.32, 3.48, 8.72], [0.1, 6.35, 8.97], [-4.95, 3.8, 9.51], [2.77, 5.95, 9.84], [-1.21, 2.54, 10.46], [1.19, 5.06, 10.74], [-2.86, 3.31, 11.34], [-0.18, 1.26, 11.76], [-0.18, 3.8, 12.08], [2.17, 5.79, 12.55], [-3.88, 2.55, 13.09], [3.88, 5.09, 13.41], [-2.17, 3.25, 13.95], [0.19, 6.36, 14.47], [-4.87, 3.81, 14.66], [2.89, 5.79, 15.19], [-1.18, 2.55, 15.72], [1.18, 5.09, 16.05], [-2.89, 3.25, 16.58], [-0.19, 1.27, 17.11], [-0.19, 3.81, 17.3], [2.17, 5.79, 17.82], [-3.88, 2.55, 18.36], [3.88, 5.09, 18.68], [-2.17, 3.25, 19.22], [0.16, 6.36, 19.73], [-4.9, 3.83, 20.05], [2.85, 5.86, 20.4], [-1.19, 2.53, 20.98], [1.18, 5.13, 21.25], [-2.81, 3.42, 21.91], [-0.1, 1.32, 22.32], [-0.12, 3.86, 22.63], [2.38, 6.05, 22.88], [-3.76, 2.51, 23.6], [3.82, 5.21, 23.93], [-2.09, 3.28, 24.48], [0.41, 6.04, 24.68], [0.59, 0.7, 43.49], [-2.99, 1.77, 43.17], [-5.84, 4.61, 42.95], [-3.15, 4.46, 42.23], [-5.28, 9.15, 41.51], [-0.68, 2.0, 41.39], [-5.21, 3.99, 40.26], [-2.48, 3.8, 39.67], [-5.51, 6.84, 39.81], [3.6, 5.33, 39.37], [-4.79, 8.66, 37.65], [-5.36, 4.14, 37.32], [0.52, 0.78, 36.09], [-5.12, 6.43, 35.77], [-3.3, 4.58, 34.15], [-4.31, 8.17, 33.59], [2.79, 6.08, 33.55], [0.46, 0.83, 33.07], [-4.14, 2.9, 32.11], [-4.49, 5.83, 31.93], [3.56, 5.35, 30.94], [-8.91, 5.17, 30.48], [-1.78, 3.08, 30.45], [-5.34, 4.14, 29.92], [-3.42, 2.19, 28.25], [3.59, 5.34, 27.76], [-3.33, 4.61, 26.94], [-1.32, 2.67, 26.33], [3.12, 3.25, 43.49], [-0.46, 4.31, 43.17], [-3.31, 7.15, 42.95], [-0.62, 7.01, 42.23], [-7.82, 6.6, 41.51], [1.85, 4.54, 41.39], [-2.68, 6.54, 40.26], [0.06, 6.34, 39.67], [-8.05, 4.3, 39.81], [1.06, 2.78, 39.37], [-7.32, 6.11, 37.65], [-2.83, 6.68, 37.32], [3.06, 3.33, 36.09], [-7.65, 3.88, 35.77], [-0.77, 7.12, 34.15], [-6.85, 5.63, 33.59], [0.26, 3.54, 33.55], [2.99, 3.37, 33.07], [-1.61, 5.44, 32.11], [-1.96, 8.37, 31.93], [1.02, 2.81, 30.95], [-6.38, 7.72, 30.47], [0.75, 5.63, 30.45], [-2.81, 6.67, 29.92], [-0.9, 4.74, 28.24], [1.06, 2.78, 27.81], [-0.8, 7.2, 27.08], [1.17, 5.17, 26.37]], "relaxed_positions_A": [[-5.04, 3.84, 6.91], [-2.56, 6.23, 7.09], [-3.85, 7.64, 7.86], [-1.23, 5.04, 8.02], [-2.32, 8.57, 8.72], [-4.97, 6.35, 8.97], [-4.95, 8.89, 9.51], [-2.3, 5.95, 9.84], [-1.21, 7.63, 10.46], [-3.87, 5.06, 10.74], [-2.86, 8.4, 11.34], [-0.18, 6.35, 11.76], [-5.25, 3.8, 12.08], [-2.89, 5.79, 12.55], [-3.88, 7.64, 13.09], [-1.18, 5.09, 13.41], [-2.17, 8.34, 13.95], [-4.87, 6.36, 14.47], [-4.87, 8.9, 14.66], [-2.17, 5.79, 15.19], [-1.18, 7.64, 15.72], [-3.88, 5.09, 16.05], [-2.89, 8.34, 16.58], [-0.19, 6.36, 17.11], [-5.26, 3.81, 17.3], [-2.89, 5.79, 17.82], [-3.88, 7.64, 18.36], [-1.18, 5.09, 18.68], [-2.17, 8.34, 19.22], [-4.88, 6.35, 19.7], [-4.89, 8.9, 20.05], [-2.21, 5.86, 20.47], [-1.21, 7.64, 21.03], [-3.87, 5.11, 21.35], [-2.78, 8.46, 21.97], [-0.11, 6.39, 22.24], [-5.14, 3.84, 22.89], [-2.82, 5.93, 23.22], [-3.89, 7.57, 23.81], [-1.15, 5.01, 23.85], [-2.6, 8.81, 24.7], [-5.28, 6.53, 24.89], [-5.04, 8.92, 6.91], [-7.62, 6.23, 7.09], [1.22, 2.55, 7.86], [-6.3, 5.04, 8.02], [2.74, 3.48, 8.72], [0.1, 1.27, 8.97], [0.11, 3.8, 9.51], [-7.36, 5.95, 9.84], [-6.28, 7.63, 10.46], [-8.94, 5.06, 10.74], [2.21, 3.31, 11.34], [-5.24, 6.35, 11.76], [-5.25, 8.89, 12.08], [-7.95, 5.79, 12.55], [1.18, 2.55, 13.09], [-6.24, 5.09, 13.41], [2.89, 3.25, 13.95], [0.19, 1.27, 14.47], [0.19, 3.81, 14.66], [-7.24, 5.79, 15.19], [-6.24, 7.64, 15.72], [-8.95, 5.09, 16.05], [2.17, 3.25, 16.58], [-5.26, 6.36, 17.11], [-5.26, 8.9, 17.3], [-7.95, 5.79, 17.82], [1.18, 2.55, 18.36], [-6.24, 5.09, 18.68], [2.89, 3.25, 19.22], [0.2, 1.26, 19.71], [0.18, 3.8, 19.95], [-7.27, 5.83, 20.47], [-6.26, 7.61, 21.04], [-8.92, 5.09, 21.37], [2.3, 3.41, 21.95], [-5.19, 6.38, 22.29], [-5.19, 8.94, 22.89], [-7.84, 6.07, 23.13], [1.19, 2.61, 23.74], [-6.33, 5.11, 23.98], [2.37, 3.93, 24.74], [-0.05, 1.43, 24.91], [0.03, 3.84, 6.91], [2.51, 6.23, 7.09], [-3.85, 2.55, 7.86], [3.83, 5.04, 8.02], [-2.32, 3.48, 8.72], [0.1, 6.35, 8.97], [-4.95, 3.8, 9.51], [2.77, 5.95, 9.84], [-1.21, 2.54, 10.46], [1.19, 5.06, 10.74], [-2.86, 3.31, 11.34], [-0.18, 1.26, 11.76], [-0.18, 3.8, 12.08], [2.17, 5.79, 12.55], [-3.88, 2.55, 13.09], [3.88, 5.09, 13.41], [-2.17, 3.25, 13.95], [0.19, 6.36, 14.47], [-4.87, 3.81, 14.66], [2.89, 5.79, 15.19], [-1.18, 2.55, 15.72], [1.18, 5.09, 16.05], [-2.89, 3.25, 16.58], [-0.19, 1.27, 17.11], [-0.19, 3.81, 17.3], [2.17, 5.79, 17.82], [-3.88, 2.55, 18.36], [3.88, 5.09, 18.68], [-2.17, 3.25, 19.22], [0.18, 6.35, 19.69], [-4.9, 3.83, 20.03], [2.87, 5.86, 20.37], [-1.18, 2.52, 21.0], [1.2, 5.1, 21.25], [-2.79, 3.41, 21.88], [-0.1, 1.29, 22.3], [-0.09, 3.84, 22.59], [2.38, 6.02, 22.85], [-3.73, 2.46, 23.66], [3.81, 5.22, 23.95], [-2.02, 3.24, 24.36], [0.37, 6.03, 24.62], [0.67, 0.63, 43.49], [-2.91, 1.7, 43.17], [-5.76, 4.54, 42.95], [-3.07, 4.39, 42.22], [-5.2, 9.08, 41.51], [-0.6, 1.93, 41.39], [-5.13, 3.92, 40.25], [-2.4, 3.73, 39.67], [-5.43, 6.77, 39.81], [3.68, 5.26, 39.37], [-4.71, 8.59, 37.65], [-5.28, 4.07, 37.32], [0.6, 0.71, 36.09], [-5.04, 6.36, 35.76], [-3.22, 4.51, 34.15], [-4.23, 8.1, 33.59], [2.87, 6.01, 33.55], [0.54, 0.76, 33.07], [-4.06, 2.83, 32.11], [-4.41, 5.76, 31.93], [3.64, 5.27, 30.96], [-8.81, 5.08, 30.5], [-1.7, 3.01, 30.45], [-5.24, 4.05, 29.91], [-3.4, 2.2, 28.27], [3.6, 5.33, 27.82], [-3.29, 4.58, 26.83], [-1.33, 2.63, 26.26], [3.2, 3.17, 43.49], [-0.38, 4.24, 43.17], [-3.23, 7.08, 42.95], [-0.54, 6.93, 42.22], [-7.74, 6.53, 41.51], [1.93, 4.47, 41.39], [-2.6, 6.47, 40.25], [0.14, 6.27, 39.67], [-7.97, 4.23, 39.81], [1.14, 2.71, 39.37], [-7.24, 6.04, 37.65], [-2.75, 6.61, 37.32], [3.14, 3.25, 36.09], [-7.57, 3.81, 35.76], [-0.69, 7.05, 34.15], [-6.77, 5.56, 33.59], [0.34, 3.47, 33.55], [3.07, 3.3, 33.07], [-1.53, 5.37, 32.11], [-1.88, 8.3, 31.93], [1.11, 2.73, 30.96], [-6.28, 7.62, 30.5], [0.83, 5.55, 30.44], [-2.72, 6.58, 29.91], [-0.9, 4.74, 28.26], [1.04, 2.8, 27.84], [-0.77, 7.17, 27.03], [1.19, 5.2, 26.31]], "largest_force_eV_per_A": 0.02}, "notes_on_the_results": {"warnings": ["ZrO₂'s bare levels, and so the dipole, are those of its partly filled plane, and may be far from a real surface's. So may the line-up, where the crystals hardly bond."]}, "run_times": ["structure search with the learned potential PET-MAD and D3 (182 atoms): 260 s on 16 vCPUs (AMD EPYC).", "r²SCAN+rVV10 potentials and edges of a bulk crystal in our DFT code (12 atoms): 8 s on 16 vCPUs (Intel Xeon).", "HSE06 band edges of a bulk crystal in our DFT code (12 atoms): 8 s on 16 vCPUs (AMD EPYC).", "r²SCAN+rVV10 relaxation of a slab in our DFT code, 5 runs (56 to 182 atoms): 75 to 1,973 s each on 16 vCPUs (Intel Xeon).", "r²SCAN+rVV10 single point of a slab in our DFT code, 2 runs (182 atoms): 381 to 691 s each on 60 vCPUs (Intel Xeon).", "r²SCAN+rVV10 single point of a slab in our DFT code, 3 runs (56 to 126 atoms): 95 to 311 s each on 16 vCPUs (Intel Xeon)."]}